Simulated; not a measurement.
{"title": "Diffusion of Fe through W₂C, as an interstitial", "series": ["Fe in conducting carbides, between the sites", "Guests in W₂C, between the sites"], "method": "Plane-wave PAW DFT in our DFT code, in a neutral periodic cell of the ideal crystal, of fixed size, at 0 K, with no zero-point energy or spin–orbit coupling. The learned potential PET-OMat-S 1.0 proposed starting structures, and gives none of the values. r²SCAN relaxed them with quicker settings: a 2×2×2 k-mesh, a smearing of 0.2 eV, coarser grids, larger cores for a host's late metals, and plane waves that fade out around 390 eV. r²SCAN's energies are single points at those structures, on a 6×6×6 mesh (interpolated from a coarser one) with that cutoff at 510 eV and a search for lower electronic and magnetic states, and are extrapolated from a smearing of 0.1 eV to none. PBEsol, RPBE and optB86b-vdW gave single points on the coarse mesh, with spin only where r²SCAN has moments and with those structures stretched to each one's own lattice, and take r²SCAN's correction for the mesh.", "search": "The potential found 18 forms and tried 68 paths between them. r²SCAN then made 20 relaxations, screened the saddles that could matter by single points, and made 7 climbing-image elastic bands, from bent starts. No saddle's vibrations were calculated. The search lets the guest push out a host atom that stays near, but adds no other defect to the ideal crystal. This is diffusion through the perfect lattice, while in a real film grain boundaries are often much faster.", "definitions": "The migration barrier is the highest saddle of the lowest path found on which the guest can travel without end, over the defect's lowest form. The highest saddle over the guest's own element is the solution energy plus the barrier. The guest comes from body-centred cubic Fe, whose atoms' moments, in μB, are 2.6 in r²SCAN, 2.1 in PBEsol, 2.2 in RPBE and 2.1 in optB86b-vdW. The host's formation energy takes its carbon from diamond. A relaxation volume is by how much the defect would swell the crystal at a fixed shape (which the bulk modulus also assumes), and directions are on the conventional cell's three axes.", "known_errors": "Interstitials' barriers in compounds haven't been checked against measurements. In tests, a final mesh 1.6 times as dense moved 9 barriers by 0.01 eV on average (0.4% of their size, and 0.03 eV at most), and 21 vacancies' formation energies by 0.03 eV on average (1.4% of their size, and 0.13 eV at most). Cells of twice the size moved 14 barriers by 0.09 eV on average (3.0% of their size, and 0.39 eV at most), and 12 vacancies' formation energies by 0.07 eV on average (2.3% of their size, and 0.29 eV at most). VASP in our DFT code's place moved 7 barriers by 0.01 eV on average (0.3% of their size, and 0.02 eV at most), and 4 vacancies' formation energies by 0.01 eV on average (0.3% of their size, and 0.02 eV at most). The search can miss a lower path or form. Of 53 routes that a test searched again, twice as hard and with other potentials, 4 ended with a saddle or a resting form over 0.1 eV lower, and 2 with one that much higher, by up to 23% of the barrier. ", "host": {"name": "W₂C", "structure": "ε-Fe₂N type, a hexagonal metal with half its octahedral holes filled", "space_group": "P-31m (162)", "r²SCAN lattice constants, Å": [5.226, 5.226, 4.745], "r²SCAN bulk modulus, GPa": 352, "supercell": "108 sites, at least 11.48 Å from their images", "formation energy, eV per atom": {"r²SCAN": -0.03, "PBEsol": -0.08, "RPBE": -0.05, "optB86b-vdW": -0.07}, "r²SCAN mean Bader charges, e": {"W": 0.89, "C": -1.78}, "r²SCAN chemical potentials, in eV from the pure elements'": {"W-rich": {"W": 0.0, "C": -0.08}, "C-rich": {"W": -0.04, "C": 0.0}}}, "values": {"migration barrier, eV": {"r²SCAN": 1.5, "PBEsol": 1.84, "RPBE": 1.63, "optB86b-vdW": 1.76}, "solution energy, eV": {"r²SCAN": 3.58, "PBEsol": 2.92, "RPBE": 3.17, "optB86b-vdW": 2.84}, "highest saddle over the guest's own element, eV": {"r²SCAN": 5.09, "PBEsol": 4.76, "RPBE": 4.8, "optB86b-vdW": 4.6}, "directions": "That barrier is for travel within the (0 0 1) plane or any equivalent.", "migration barrier in all three dimensions, eV": {"r²SCAN": 1.55, "PBEsol": 1.85, "RPBE": 1.63, "optB86b-vdW": 1.78}, "agreement": "r²SCAN, PBEsol, RPBE and optB86b-vdW put the migration barrier from 1.50 to 1.84 eV, a spread of 23% of r²SCAN's value."}, "rates": {"about": "Each is log₁₀ of a rate in s⁻¹, as ν exp(−E/kT) with that functional's energy. ν is 3.5 THz, the frequency in a sine-shaped well of the limiting hop's r²SCAN height, length and mass. That leaves out the entropy and the number of equivalent hops, which can add two or more decades, and an error of 0.1 eV is 0.75 decades at 400 °C.", "one interstitial's passages over the highest saddle": {"100 °C": {"r²SCAN": -7.8, "PBEsol": -12.3, "RPBE": -9.5, "optB86b-vdW": -11.3}, "400 °C": {"r²SCAN": 1.3, "PBEsol": -1.2, "RPBE": 0.3, "optB86b-vdW": -0.7}, "800 °C": {"r²SCAN": 5.5, "PBEsol": 3.9, "RPBE": 4.9, "optB86b-vdW": 4.3}}}, "the lowest form, in r²SCAN": {"form": "The guest lies off the sites, 2.11 Å from the nearest.", "guest's nearest atoms' distances, Å": {"C": [2.07, 2.07], "W": [2.37, 2.37, 2.37, 2.37, 2.37, 2.37]}, "guest's Bader charge, e": -0.26, "guest's Bader volume, Å³": 10.1, "guest's moment, μB": 0.0, "relaxation volume, Å³": 9.5, "atoms around the guest (x y z from it, Å)": "C 0.00 0.00 -2.07; C 0.00 0.00 2.07; W -1.00 -1.72 -1.28; W 1.00 -1.72 1.28; W -1.00 1.72 -1.28; W 1.00 1.72 1.28; W 1.99 0.00 -1.28; W -1.99 0.00 1.28; C 0.00 3.06 0.00; C 2.65 1.53 0.00; C -2.65 1.53 0.00; C 0.00 -3.06 0.00; C 2.65 -1.53 0.00; C -2.65 -1.53 0.00"}, "the highest saddle, in r²SCAN": {"on a hop in which": "the guest moves 1.65 Å and an atom of W moves 1.22 Å", "guest's nearest atoms' distances, Å": {"C": [2.2, 2.22, 2.65], "W": [2.27, 2.37, 2.51, 2.54, 2.79, 2.82, 2.84]}, "guest's Bader charge, e": 0.06, "guest's Bader volume, Å³": 10.6, "guest's moment, μB": 1.91, "relaxation volume, Å³": 11.8, "atoms around the guest (x y z from it, Å)": "C -1.11 0.35 1.86; C 1.35 1.74 -0.29; W 1.04 1.07 1.71; W -0.41 -1.41 -1.87; W -0.27 1.82 -1.71; W -2.10 -1.24 0.69; C 1.44 -1.12 1.93; W 2.22 0.34 -1.65; W 0.55 -2.68 0.69; W -2.05 1.83 0.71; C -1.20 -2.75 -0.46; C -1.20 0.29 -2.90; W -0.34 -1.23 3.01; W -2.89 0.28 -1.66; C 1.41 -1.21 -2.88; W 3.16 -1.19 0.73"}, "path": {"about": "Energies here are r²SCAN's with the quicker settings, over form A, which is the lowest with the final ones. These hops can be repeated without end, and each round advances the guest by 2.61 Å along [0 1 0] on average.", "forms": {"A": {"energy, eV": 0.0, "form": "The guest lies off the sites, 2.11 Å from the nearest."}, "B": {"energy, eV": 0.47, "form": "The guest lies off the sites, 2.1 Å from the nearest."}, "C": {"energy, eV": 1.49, "form": "The guest lies off the sites, 0.83 Å from the nearest. Empty or shared site: W (0.8 Å from the guest). An atom of W (2.3 Å from the guest) lies off the sites, 2.13 Å from an atom of C."}}, "hops": [{"from": "B", "to": "C", "in which": "the guest moves 1.65 Å and an atom of W moves 1.22 Å", "top, eV": 1.54}, {"from": "C", "to": "B", "in which": "the guest moves 1.65 Å and an atom of W moves 1.22 Å", "top, eV": 1.54}]}, "run_times": ["r²SCAN relaxation of the perfect supercell, in our DFT code (108 atoms): 67 s on 16 vCPUs (AMD EPYC).", "r²SCAN single points at the full cutoff, on the fine mesh with a search for lower electronic states, and on the coarse mesh, in our DFT code (108 atoms): 672 s on 32 vCPUs (AMD EPYC).", "single points in PBEsol, RPBE, optB86b-vdW, in our DFT code (108 atoms): 160 s on 8 vCPUs (AMD EPYC).", "relaxations of a reference crystal or molecule in each functional, in our DFT code, 8 runs (1 to 9 atoms): 5 to 92 s each on 8 vCPUs (AMD EPYC).", "a search for forms and paths with the learned potential PET-OMat-S 1.0, which only proposes structures (109 atoms): 979 s on 8 vCPUs (Intel Xeon).", "a stretch of the search for the lowest path, which is many r²SCAN relaxations and elastic bands, in our DFT code (109 atoms): 558 s on one H100.", "r²SCAN single points at the full cutoff, on the fine mesh with a search for lower electronic states, and on the coarse mesh, in our DFT code, 4 runs (109 atoms): 29 to 52 s each on one H100.", "single points in PBEsol, RPBE, optB86b-vdW, in our DFT code (109 atoms): 67 s on one H100."]}